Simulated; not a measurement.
{"series": "Thermal ALD on Ni₂Al₃(10-11) with Al(CH3CH(CH2)CH3)3", "what_changes": "the metal's precursor", "about": "These values are gathered from the members' own records, and the series may have further members that aren't given here. A pair of members is compared in the methods that have both. The methods disagree on it if two put it in opposite orders, each by more than any stated margin, and it's otherwise too close to tell if one is within that margin. Signs are counted likewise. A percentage is null where the mean size is within the margin. Agreement between methods doesn't show that they're right.", "quantities": [{"quantity": "the lowest temperature at which the precursor by itself goes on depositing its metal, or a carbide, nitride, oxide or phosphide of it, in K", "methods_and_checks": ["Our own mean-field simulations of thermal ALD on one face of the film, every 25 °C from 50 to 650 °C, with rate constants from plane-wave DFT: rev-vdW-DF2's structures and vibrations, and each functional's single points. Doses are 10 Pa of the precursor for 2 s and 100 Pa of each co-reactant for 10 s. optB88-vdW is close kin to rev-vdW-DF2, and RPBE has no dispersion, which can give a molecule a false barrier to landing. The model has only the film's own surface and buries free carbon only where a quantity says so, so it can miss the decomposition that ends a real window. It assumes that by-products never return, so that an uphill cycle can run, that a dose of Si or B limits itself, and that just one layer of a compound film can react in a cycle, and mixes freely. It also assumes that H and a co-reactant's own species don't crowd the precursor's, though in DFT's layers they do. Many windows rest on that, so a note gives rev-vdW-DF2's value with shared crowding where it differs. Each cycle has its own list of steps, whose choice can change a carbon-bearing precursor's growth hundreds of times, and decide whether there is any. A full layer can jam, since a step's products need their whole size in it, which can give a false lack of growth. Growth can be very sensitive to those sizes: making one residue 7% smaller cut one cycle's a hundredfold, and giving fragments that differ only in H their own sizes, in place of one, moved some onsets by over 200 K, in several functionals alike. Growth counts as the film's where it's near its composition, the precursor doesn't go on depositing with its residues, and no one foreign solid stays favoured, with over one atom a nm² of its foreign elements on the face, through all the doses (in unlimited growth, the precursor's) of the last cycle, or of most of the last ones where they swing. One usually is after some dose, so a real film may be impure. Growth doesn't count as self-limited where a longer dose of the precursor, or of a co-reactant with Al or Zn, was found to raise the deposit steeply, to several layers. All four functionals put every checked deposition from a halide, a carbonyl or RuO4 too far uphill, by about half of its enthalpy's mean size, so a lack of growth, or etching, may be false even where they agree. This model missed our pass mark against published processes (70% of each outcome right, and temperatures within 50 K, better than guessing their median and 75% in order). So did an earlier version, whose cases guided its changes. It ran at its own doses, on flat faces, and is fitted to no case, but wasn't built blind to any. Growth counted, self-limited or not, at any temperature that the paper tried, unless one foreign solid stayed favoured. The figures are rev-vdW-DF2's. Its new cases are too few for a pass. Of 6 processes that grew the metal, it grew it in 3, but all of those are just old cases with one more dose. In 6 that grew an oxide or a nitride, it grew no metal, but nothing else either. For 7 precursors, its temperatures of decomposition were a mean 219 K from the published ones (42% of the absolute temperature; +162 K with its sign), or 120 K (23%; +40 K) if their carbon can become graphite, against 85 K for guessing their median. Many of the published ones are only upper bounds, and one is disputed. On the old cases, which are no test of the changes, it grew the metal in 19 of the 24 that did (RPBE in 4, and rev-vdW-DF2 in 2 if every adsorbate crowds every other), and wrongly in 3 of the 11 that didn't. It was off by 78 K (16%; +58 K) in 18 lowest reported temperatures of growth, against 47 K for guessing, and by 267 K (50%; +255 K) in 8 of decomposition, or 126 K (24%; +37 K) with graphite, against 86 K. Temperatures outside 50 to 650 °C count as those ends, and without graphite 9 of the 15 precursors didn't decompose below 650 °C. Most of the processes that grew the metal burn the ligands of Ru, Rh or Ir, and none confirms the model's growth from a chloride, or of a silicide or an aluminide. The model also missed our pass mark on published processes for Co, Cu, Ni, Pt, W and four nitrides, with no silicide or aluminide among them. They were listed beforehand, but the model was then changed after runs on closely related cycles, and a few weren't calculated. In rev-vdW-DF2 it grew the metal in 13 of 15 that did (7 if every adsorbate crowds every other, and 4 in RPBE), though two of those were only a Cu precursor's own decomposition. The count stayed at 13 until more of nitrogen's steps were added, which made it 14, but that came after these results had been seen, so the gain is no test. It grew the metal in just 2 of 12 more that had been set aside as poorer tests. It grew a conducting nitride in 2 of 10 that did, and only from 450 °C. Of 28 that gave an oxide, another nitride or nothing, it wrongly grew the conductor in 11 (4 with that crowding), and nothing in 14. With O₂ or O₃ as the only co-reactant, all 12 processes of Co, Cu, Ni and W really gave oxides, but it gave the metal in 7. It was off by a mean 122 K (23% of the absolute temperature; +89 K with its sign) in 11 lowest reported temperatures of growth, most of all on the nitrides, against 79 K for guessing their median. In 11 temperatures of decomposition, many only bounds and none on Cu or Ni, it was off by 264 K (51%; +264 K), or 135 K (26%; +84 K) with graphite, against 66 K. Those figures count as 650 °C the 2 that didn't grow below that, and the 7 that didn't decompose (1 with graphite)."], "members": [{"member": "Ni(CH2CHCH2)2", "note": "With shared crowding, 648 K. Any metal from the precursor by itself grows at this compound face's rates, though it would soon cover the face, so such growth may be false. As the precursor lands, a ligand already lets go of much of its hold on the metal, so its binding includes that, and its first barriers aren't those of the whole molecule. Whether a search finds such a form is partly chance, and can make similar precursors' binding differ by over 2 eV. The precursor's carbon has no sink in the model's main runs, so any that stays shuts the face, and limits the growth by assumption. A lack of deposition by the precursor alone, or a window's upper end, is therefore no sign that it's stable. In the other limit, if its carbon can also become graphite with no barrier, which may be too easy, the precursor alone first goes on depositing at 375 °C in rev-vdW-DF2. Only bare C atoms and chains become graphite, so any other fragments can jam the face, and delay that by over 100 K.", "rev-vdW-DF2": 773.0, "optB88-vdW": 798.0}, {"member": "Ni(CH2CHCH2)Cp", "note": "No temperature can be given in RPBE. Any metal from the precursor by itself grows at this compound face's rates, though it would soon cover the face, so such growth may be false. The precursor's carbon has no sink in the model's main runs, so any that stays shuts the face, and limits the growth by assumption. A lack of deposition by the precursor alone, or a window's upper end, is therefore no sign that it's stable. Only bare C atoms and chains become graphite, so any other fragments can jam the face, and delay that by over 100 K."}, {"member": "Ni(CO)4", "note": "No temperature can be given in RPBE. Perhaps lower in optB88-vdW. With shared crowding, 373 K. Any metal from the precursor by itself grows at this compound face's rates, though it would soon cover the face, so such growth may be false. The precursor's carbon has no sink in the model's main runs, so any that stays shuts the face, and limits the growth by assumption. A lack of deposition by the precursor alone, or a window's upper end, is therefore no sign that it's stable. In the other limit, if its carbon can also become graphite with no barrier, which may be too easy, the precursor alone first goes on depositing at 75 °C in rev-vdW-DF2. Only bare C atoms and chains become graphite, so any other fragments can jam the face, and delay that by over 100 K.", "rev-vdW-DF2": 348.0, "r²SCAN+rVV10": 398.0}, {"member": "Ni(EtCp)2", "note": "No temperature can be given in rev-vdW-DF2, r²SCAN+rVV10, optB88-vdW and RPBE. With shared crowding, 873 K. The precursor's carbon has no sink in the model's main runs, so any that stays shuts the face, and limits the growth by assumption. A lack of deposition by the precursor alone, or a window's upper end, is therefore no sign that it's stable. In the other limit, if its carbon can also become graphite with no barrier, which may be too easy, the precursor alone first goes on depositing at 400 °C in rev-vdW-DF2. Only bare C atoms and chains become graphite, so any other fragments can jam the face, and delay that by over 100 K."}, {"member": "Ni(Me-amd)2", "note": "No temperature can be given in r²SCAN+rVV10 and optB88-vdW. With shared crowding, none. Any metal from the precursor by itself grows at this compound face's rates, though it would soon cover the face, so such growth may be false. As the precursor lands, a ligand already lets go of much of its hold on the metal, so its binding includes that, and its first barriers aren't those of the whole molecule. Whether a search finds such a form is partly chance, and can make similar precursors' binding differ by over 2 eV. The precursor's carbon has no sink in the model's main runs, so any that stays shuts the face, and limits the growth by assumption. A lack of deposition by the precursor alone, or a window's upper end, is therefore no sign that it's stable. In the other limit, if its carbon can also become graphite with no barrier, which may be too easy, the precursor alone first goes on depositing at 100 °C in rev-vdW-DF2. Only bare C atoms and chains become graphite, so any other fragments can jam the face, and delay that by over 100 K. Near or below the simulated amounts of C* and N*, DFT's layers rebuild the face or react, so their saturation is unsure, and a real face may go on reacting.", "rev-vdW-DF2": 373.0, "RPBE": 373.0}, {"member": "Ni(PF3)4", "note": "None up to 923 K in rev-vdW-DF2, r²SCAN+rVV10, optB88-vdW and RPBE."}, {"member": "Ni(acac)2", "note": "No temperature can be given in rev-vdW-DF2, r²SCAN+rVV10, optB88-vdW and RPBE. As the precursor lands, a ligand already lets go of much of its hold on the metal, so its binding includes that, and its first barriers aren't those of the whole molecule. Whether a search finds such a form is partly chance, and can make similar precursors' binding differ by over 2 eV. The precursor's carbon has no sink in the model's main runs, so any that stays shuts the face, and limits the growth by assumption. A lack of deposition by the precursor alone, or a window's upper end, is therefore no sign that it's stable. In the other limit, if its carbon can also become graphite with no barrier, which may be too easy, the precursor alone still stops up to 650 °C in rev-vdW-DF2. Other residues, or fragments that don't reach bare C, can still shut the face, so that is no sign of stability either."}, {"member": "Ni(dmap)2", "note": "Any metal from the precursor by itself grows at this compound face's rates, though it would soon cover the face, so such growth may be false. As the precursor lands, a ligand already lets go of much of its hold on the metal, so its binding includes that, and its first barriers aren't those of the whole molecule. Whether a search finds such a form is partly chance, and can make similar precursors' binding differ by over 2 eV. The precursor's carbon has no sink in the model's main runs, so any that stays shuts the face, and limits the growth by assumption. A lack of deposition by the precursor alone, or a window's upper end, is therefore no sign that it's stable. In the other limit, if its carbon can also become graphite with no barrier, which may be too easy, the precursor alone first goes on depositing at 225 °C in rev-vdW-DF2. Only bare C atoms and chains become graphite, so any other fragments can jam the face, and delay that by over 100 K. Near or below the simulated amounts of O*, DFT's layers rebuild the face or react, so their saturation is unsure, and a real face may go on reacting.", "rev-vdW-DF2": 523.0, "r²SCAN+rVV10": 798.0, "optB88-vdW": 673.0, "RPBE": 473.0}, {"member": "Ni(iPr-amd)2", "note": "No temperature can be given in rev-vdW-DF2, r²SCAN+rVV10, optB88-vdW and RPBE. As the precursor lands, a ligand already lets go of much of its hold on the metal, so its binding includes that, and its first barriers aren't those of the whole molecule. Whether a search finds such a form is partly chance, and can make similar precursors' binding differ by over 2 eV. The precursor's carbon has no sink in the model's main runs, so any that stays shuts the face, and limits the growth by assumption. A lack of deposition by the precursor alone, or a window's upper end, is therefore no sign that it's stable. In the other limit, if its carbon can also become graphite with no barrier, which may be too easy, the precursor alone still stops up to 650 °C in rev-vdW-DF2. Other residues, or fragments that don't reach bare C, can still shut the face, so that is no sign of stability either. Near or below the simulated amounts of N*, DFT's layers rebuild the face or react, so their saturation is unsure, and a real face may go on reacting."}, {"member": "Ni(iPr-dad)2", "note": "No temperature can be given in rev-vdW-DF2, r²SCAN+rVV10, optB88-vdW and RPBE. As the precursor lands, a ligand already lets go of much of its hold on the metal, so its binding includes that, and its first barriers aren't those of the whole molecule. Whether a search finds such a form is partly chance, and can make similar precursors' binding differ by over 2 eV. The precursor's carbon has no sink in the model's main runs, so any that stays shuts the face, and limits the growth by assumption. A lack of deposition by the precursor alone, or a window's upper end, is therefore no sign that it's stable. In the other limit, if its carbon can also become graphite with no barrier, which may be too easy, the precursor alone still stops up to 650 °C in rev-vdW-DF2. Other residues, or fragments that don't reach bare C, can still shut the face, so that is no sign of stability either."}, {"member": "Ni(tmeda)Cl2", "note": "No temperature can be given in rev-vdW-DF2, r²SCAN+rVV10, optB88-vdW and RPBE. As the precursor lands, a ligand already lets go of much of its hold on the metal, so its binding includes that, and its first barriers aren't those of the whole molecule. Whether a search finds such a form is partly chance, and can make similar precursors' binding differ by over 2 eV. The precursor's carbon has no sink in the model's main runs, so any that stays shuts the face, and limits the growth by assumption. A lack of deposition by the precursor alone, or a window's upper end, is therefore no sign that it's stable. In the other limit, if its carbon can also become graphite with no barrier, which may be too easy, the precursor alone still stops up to 650 °C in rev-vdW-DF2. Other residues, or fragments that don't reach bare C, can still shut the face, so that is no sign of stability either. Each functional takes free Ni(tmeda)Cl2 at its own lowest spin, with 0 unpaired electrons in rev-vdW-DF2, but 2 in r²SCAN+rVV10 and 2 in RPBE. On the face they all began from rev-vdW-DF2's spin, so one that favours another may bind it too weakly, by up to several tenths of an eV. Near or below the simulated amounts of C*, DFT's layers rebuild the face or react, so their saturation is unsure, and a real face may go on reacting."}, {"member": "NiCl2", "note": "For this halide the functionals may err downhill. rev-vdW-DF2's enthalpy of NiCl2(g) → Ni(s) + Cl2(g) at 25 °C is 0.29 eV, 63% under CCSD(T)'s 0.78 (which uses the metal's measured sublimation), and optB88-vdW's is near it. So their growth, above all by the precursor alone, may be false or begin too cold. Any metal from the precursor by itself grows at this compound face's rates, though it would soon cover the face, so such growth may be false. In rev-vdW-DF2 NiCl2's dose is over 10,000 times its vapour pressure at 50 to 275 °C, so it would probably just condense there. The model doesn't let it, so any growth there may be false.", "rev-vdW-DF2": 473.0, "r²SCAN+rVV10": 923.0, "optB88-vdW": 573.0, "RPBE": 898.0}, {"member": "NiCp(NO)", "note": "No temperature can be given in rev-vdW-DF2, r²SCAN+rVV10 and optB88-vdW. Any metal from the precursor by itself grows at this compound face's rates, though it would soon cover the face, so such growth may be false. The precursor's carbon has no sink in the model's main runs, so any that stays shuts the face, and limits the growth by assumption. A lack of deposition by the precursor alone, or a window's upper end, is therefore no sign that it's stable. In the other limit, if its carbon can also become graphite with no barrier, which may be too easy, the precursor alone still stops up to 650 °C in rev-vdW-DF2. Other residues, or fragments that don't reach bare C, can still shut the face, so that is no sign of stability either.", "RPBE": 923.0}, {"member": "NiCp2", "note": "No temperature can be given in rev-vdW-DF2, r²SCAN+rVV10, optB88-vdW and RPBE. The precursor's carbon has no sink in the model's main runs, so any that stays shuts the face, and limits the growth by assumption. A lack of deposition by the precursor alone, or a window's upper end, is therefore no sign that it's stable. In the other limit, if its carbon can also become graphite with no barrier, which may be too easy, the precursor alone first goes on depositing at 450 °C in rev-vdW-DF2. Only bare C atoms and chains become graphite, so any other fragments can jam the face, and delay that by over 100 K."}]}, {"quantity": "the lowest temperature at which one dose of the precursor by itself leaves a C atom a nm² in broken ligands, in K", "methods_and_checks": ["Our own mean-field simulations of thermal ALD on one face of the film, every 25 °C from 50 to 650 °C, with rate constants from plane-wave DFT: rev-vdW-DF2's structures and vibrations, and each functional's single points. Doses are 10 Pa of the precursor for 2 s and 100 Pa of each co-reactant for 10 s. optB88-vdW is close kin to rev-vdW-DF2, and RPBE has no dispersion, which can give a molecule a false barrier to landing. The model has only the film's own surface and buries free carbon only where a quantity says so, so it can miss the decomposition that ends a real window. It assumes that by-products never return, so that an uphill cycle can run, that a dose of Si or B limits itself, and that just one layer of a compound film can react in a cycle, and mixes freely. It also assumes that H and a co-reactant's own species don't crowd the precursor's, though in DFT's layers they do. Many windows rest on that, so a note gives rev-vdW-DF2's value with shared crowding where it differs. Each cycle has its own list of steps, whose choice can change a carbon-bearing precursor's growth hundreds of times, and decide whether there is any. A full layer can jam, since a step's products need their whole size in it, which can give a false lack of growth. Growth can be very sensitive to those sizes: making one residue 7% smaller cut one cycle's a hundredfold, and giving fragments that differ only in H their own sizes, in place of one, moved some onsets by over 200 K, in several functionals alike. Growth counts as the film's where it's near its composition, the precursor doesn't go on depositing with its residues, and no one foreign solid stays favoured, with over one atom a nm² of its foreign elements on the face, through all the doses (in unlimited growth, the precursor's) of the last cycle, or of most of the last ones where they swing. One usually is after some dose, so a real film may be impure. Growth doesn't count as self-limited where a longer dose of the precursor, or of a co-reactant with Al or Zn, was found to raise the deposit steeply, to several layers. All four functionals put every checked deposition from a halide, a carbonyl or RuO4 too far uphill, by about half of its enthalpy's mean size, so a lack of growth, or etching, may be false even where they agree. This model missed our pass mark against published processes (70% of each outcome right, and temperatures within 50 K, better than guessing their median and 75% in order). So did an earlier version, whose cases guided its changes. It ran at its own doses, on flat faces, and is fitted to no case, but wasn't built blind to any. Growth counted, self-limited or not, at any temperature that the paper tried, unless one foreign solid stayed favoured. The figures are rev-vdW-DF2's. Its new cases are too few for a pass. Of 6 processes that grew the metal, it grew it in 3, but all of those are just old cases with one more dose. In 6 that grew an oxide or a nitride, it grew no metal, but nothing else either. For 7 precursors, its temperatures of decomposition were a mean 219 K from the published ones (42% of the absolute temperature; +162 K with its sign), or 120 K (23%; +40 K) if their carbon can become graphite, against 85 K for guessing their median. Many of the published ones are only upper bounds, and one is disputed. On the old cases, which are no test of the changes, it grew the metal in 19 of the 24 that did (RPBE in 4, and rev-vdW-DF2 in 2 if every adsorbate crowds every other), and wrongly in 3 of the 11 that didn't. It was off by 78 K (16%; +58 K) in 18 lowest reported temperatures of growth, against 47 K for guessing, and by 267 K (50%; +255 K) in 8 of decomposition, or 126 K (24%; +37 K) with graphite, against 86 K. Temperatures outside 50 to 650 °C count as those ends, and without graphite 9 of the 15 precursors didn't decompose below 650 °C. Most of the processes that grew the metal burn the ligands of Ru, Rh or Ir, and none confirms the model's growth from a chloride, or of a silicide or an aluminide. The model also missed our pass mark on published processes for Co, Cu, Ni, Pt, W and four nitrides, with no silicide or aluminide among them. They were listed beforehand, but the model was then changed after runs on closely related cycles, and a few weren't calculated. In rev-vdW-DF2 it grew the metal in 13 of 15 that did (7 if every adsorbate crowds every other, and 4 in RPBE), though two of those were only a Cu precursor's own decomposition. The count stayed at 13 until more of nitrogen's steps were added, which made it 14, but that came after these results had been seen, so the gain is no test. It grew the metal in just 2 of 12 more that had been set aside as poorer tests. It grew a conducting nitride in 2 of 10 that did, and only from 450 °C. Of 28 that gave an oxide, another nitride or nothing, it wrongly grew the conductor in 11 (4 with that crowding), and nothing in 14. With O₂ or O₃ as the only co-reactant, all 12 processes of Co, Cu, Ni and W really gave oxides, but it gave the metal in 7. It was off by a mean 122 K (23% of the absolute temperature; +89 K with its sign) in 11 lowest reported temperatures of growth, most of all on the nitrides, against 79 K for guessing their median. In 11 temperatures of decomposition, many only bounds and none on Cu or Ni, it was off by 264 K (51%; +264 K), or 135 K (26%; +84 K) with graphite, against 66 K. Those figures count as 650 °C the 2 that didn't grow below that, and the 7 that didn't decompose (1 with graphite)."], "members": [{"member": "Ni(CH2CHCH2)2", "note": "Perhaps lower in rev-vdW-DF2, r²SCAN+rVV10 and optB88-vdW. Any metal from the precursor by itself grows at this compound face's rates, though it would soon cover the face, so such growth may be false. As the precursor lands, a ligand already lets go of much of its hold on the metal, so its binding includes that, and its first barriers aren't those of the whole molecule. Whether a search finds such a form is partly chance, and can make similar precursors' binding differ by over 2 eV. The precursor's carbon has no sink in the model's main runs, so any that stays shuts the face, and limits the growth by assumption. A lack of deposition by the precursor alone, or a window's upper end, is therefore no sign that it's stable. In the other limit, if its carbon can also become graphite with no barrier, which may be too easy, the precursor alone first goes on depositing at 375 °C in rev-vdW-DF2. Only bare C atoms and chains become graphite, so any other fragments can jam the face, and delay that by over 100 K.", "RPBE": 373.0}, {"member": "Ni(CH2CHCH2)Cp", "note": "Perhaps lower in rev-vdW-DF2, r²SCAN+rVV10, optB88-vdW and RPBE. Any metal from the precursor by itself grows at this compound face's rates, though it would soon cover the face, so such growth may be false. The precursor's carbon has no sink in the model's main runs, so any that stays shuts the face, and limits the growth by assumption. A lack of deposition by the precursor alone, or a window's upper end, is therefore no sign that it's stable. Only bare C atoms and chains become graphite, so any other fragments can jam the face, and delay that by over 100 K."}, {"member": "Ni(CO)4", "note": "None up to 923 K in RPBE. Any metal from the precursor by itself grows at this compound face's rates, though it would soon cover the face, so such growth may be false. The precursor's carbon has no sink in the model's main runs, so any that stays shuts the face, and limits the growth by assumption. A lack of deposition by the precursor alone, or a window's upper end, is therefore no sign that it's stable. In the other limit, if its carbon can also become graphite with no barrier, which may be too easy, the precursor alone first goes on depositing at 75 °C in rev-vdW-DF2. Only bare C atoms and chains become graphite, so any other fragments can jam the face, and delay that by over 100 K.", "rev-vdW-DF2": 398.0, "r²SCAN+rVV10": 473.0, "optB88-vdW": 348.0}, {"member": "Ni(EtCp)2", "note": "None up to 923 K in RPBE. Perhaps lower in rev-vdW-DF2 and optB88-vdW. The precursor's carbon has no sink in the model's main runs, so any that stays shuts the face, and limits the growth by assumption. A lack of deposition by the precursor alone, or a window's upper end, is therefore no sign that it's stable. In the other limit, if its carbon can also become graphite with no barrier, which may be too easy, the precursor alone first goes on depositing at 400 °C in rev-vdW-DF2. Only bare C atoms and chains become graphite, so any other fragments can jam the face, and delay that by over 100 K.", "r²SCAN+rVV10": 348.0}, {"member": "Ni(Me-amd)2", "note": "Perhaps lower in rev-vdW-DF2, r²SCAN+rVV10, optB88-vdW and RPBE. Any metal from the precursor by itself grows at this compound face's rates, though it would soon cover the face, so such growth may be false. As the precursor lands, a ligand already lets go of much of its hold on the metal, so its binding includes that, and its first barriers aren't those of the whole molecule. Whether a search finds such a form is partly chance, and can make similar precursors' binding differ by over 2 eV. The precursor's carbon has no sink in the model's main runs, so any that stays shuts the face, and limits the growth by assumption. A lack of deposition by the precursor alone, or a window's upper end, is therefore no sign that it's stable. In the other limit, if its carbon can also become graphite with no barrier, which may be too easy, the precursor alone first goes on depositing at 100 °C in rev-vdW-DF2. Only bare C atoms and chains become graphite, so any other fragments can jam the face, and delay that by over 100 K. Near or below the simulated amounts of C* and N*, DFT's layers rebuild the face or react, so their saturation is unsure, and a real face may go on reacting."}, {"member": "Ni(acac)2", "note": "Perhaps lower in rev-vdW-DF2, r²SCAN+rVV10, optB88-vdW and RPBE. As the precursor lands, a ligand already lets go of much of its hold on the metal, so its binding includes that, and its first barriers aren't those of the whole molecule. Whether a search finds such a form is partly chance, and can make similar precursors' binding differ by over 2 eV. The precursor's carbon has no sink in the model's main runs, so any that stays shuts the face, and limits the growth by assumption. A lack of deposition by the precursor alone, or a window's upper end, is therefore no sign that it's stable. In the other limit, if its carbon can also become graphite with no barrier, which may be too easy, the precursor alone still stops up to 650 °C in rev-vdW-DF2. Other residues, or fragments that don't reach bare C, can still shut the face, so that is no sign of stability either."}, {"member": "Ni(dmap)2", "note": "None up to 923 K in RPBE. Any metal from the precursor by itself grows at this compound face's rates, though it would soon cover the face, so such growth may be false. As the precursor lands, a ligand already lets go of much of its hold on the metal, so its binding includes that, and its first barriers aren't those of the whole molecule. Whether a search finds such a form is partly chance, and can make similar precursors' binding differ by over 2 eV. The precursor's carbon has no sink in the model's main runs, so any that stays shuts the face, and limits the growth by assumption. A lack of deposition by the precursor alone, or a window's upper end, is therefore no sign that it's stable. In the other limit, if its carbon can also become graphite with no barrier, which may be too easy, the precursor alone first goes on depositing at 225 °C in rev-vdW-DF2. Only bare C atoms and chains become graphite, so any other fragments can jam the face, and delay that by over 100 K. Near or below the simulated amounts of O*, DFT's layers rebuild the face or react, so their saturation is unsure, and a real face may go on reacting.", "rev-vdW-DF2": 473.0, "r²SCAN+rVV10": 473.0, "optB88-vdW": 473.0}, {"member": "Ni(iPr-amd)2", "note": "Perhaps lower in optB88-vdW and RPBE. As the precursor lands, a ligand already lets go of much of its hold on the metal, so its binding includes that, and its first barriers aren't those of the whole molecule. Whether a search finds such a form is partly chance, and can make similar precursors' binding differ by over 2 eV. The precursor's carbon has no sink in the model's main runs, so any that stays shuts the face, and limits the growth by assumption. A lack of deposition by the precursor alone, or a window's upper end, is therefore no sign that it's stable. In the other limit, if its carbon can also become graphite with no barrier, which may be too easy, the precursor alone still stops up to 650 °C in rev-vdW-DF2. Other residues, or fragments that don't reach bare C, can still shut the face, so that is no sign of stability either. Near or below the simulated amounts of N*, DFT's layers rebuild the face or react, so their saturation is unsure, and a real face may go on reacting.", "rev-vdW-DF2": 348.0, "r²SCAN+rVV10": 398.0}, {"member": "Ni(iPr-dad)2", "note": "None up to 923 K in RPBE. Perhaps lower in optB88-vdW. As the precursor lands, a ligand already lets go of much of its hold on the metal, so its binding includes that, and its first barriers aren't those of the whole molecule. Whether a search finds such a form is partly chance, and can make similar precursors' binding differ by over 2 eV. The precursor's carbon has no sink in the model's main runs, so any that stays shuts the face, and limits the growth by assumption. A lack of deposition by the precursor alone, or a window's upper end, is therefore no sign that it's stable. In the other limit, if its carbon can also become graphite with no barrier, which may be too easy, the precursor alone still stops up to 650 °C in rev-vdW-DF2. Other residues, or fragments that don't reach bare C, can still shut the face, so that is no sign of stability either.", "rev-vdW-DF2": 348.0, "r²SCAN+rVV10": 348.0}, {"member": "Ni(tmeda)Cl2", "note": "None up to 923 K in rev-vdW-DF2, r²SCAN+rVV10, optB88-vdW and RPBE. As the precursor lands, a ligand already lets go of much of its hold on the metal, so its binding includes that, and its first barriers aren't those of the whole molecule. Whether a search finds such a form is partly chance, and can make similar precursors' binding differ by over 2 eV. The precursor's carbon has no sink in the model's main runs, so any that stays shuts the face, and limits the growth by assumption. A lack of deposition by the precursor alone, or a window's upper end, is therefore no sign that it's stable. In the other limit, if its carbon can also become graphite with no barrier, which may be too easy, the precursor alone still stops up to 650 °C in rev-vdW-DF2. Other residues, or fragments that don't reach bare C, can still shut the face, so that is no sign of stability either. Each functional takes free Ni(tmeda)Cl2 at its own lowest spin, with 0 unpaired electrons in rev-vdW-DF2, but 2 in r²SCAN+rVV10 and 2 in RPBE. On the face they all began from rev-vdW-DF2's spin, so one that favours another may bind it too weakly, by up to several tenths of an eV. Near or below the simulated amounts of C*, DFT's layers rebuild the face or react, so their saturation is unsure, and a real face may go on reacting."}, {"member": "NiCp(NO)", "note": "Any metal from the precursor by itself grows at this compound face's rates, though it would soon cover the face, so such growth may be false. The precursor's carbon has no sink in the model's main runs, so any that stays shuts the face, and limits the growth by assumption. A lack of deposition by the precursor alone, or a window's upper end, is therefore no sign that it's stable. In the other limit, if its carbon can also become graphite with no barrier, which may be too easy, the precursor alone still stops up to 650 °C in rev-vdW-DF2. Other residues, or fragments that don't reach bare C, can still shut the face, so that is no sign of stability either.", "r²SCAN+rVV10": 548.0, "optB88-vdW": 523.0, "RPBE": 548.0}, {"member": "NiCp2", "note": "None up to 923 K in RPBE. The precursor's carbon has no sink in the model's main runs, so any that stays shuts the face, and limits the growth by assumption. A lack of deposition by the precursor alone, or a window's upper end, is therefore no sign that it's stable. In the other limit, if its carbon can also become graphite with no barrier, which may be too easy, the precursor alone first goes on depositing at 450 °C in rev-vdW-DF2. Only bare C atoms and chains become graphite, so any other fragments can jam the face, and delay that by over 100 K."}]}, {"quantity": "the lowest temperature at which the precursor by itself goes on depositing if its carbon can also become graphite with no barrier, in K", "methods_and_checks": ["Our own mean-field simulations of thermal ALD on one face of the film, every 25 °C from 50 to 650 °C, with rate constants from plane-wave DFT: rev-vdW-DF2's structures and vibrations, and each functional's single points. Doses are 10 Pa of the precursor for 2 s and 100 Pa of each co-reactant for 10 s. optB88-vdW is close kin to rev-vdW-DF2, and RPBE has no dispersion, which can give a molecule a false barrier to landing. The model has only the film's own surface and buries free carbon only where a quantity says so, so it can miss the decomposition that ends a real window. It assumes that by-products never return, so that an uphill cycle can run, that a dose of Si or B limits itself, and that just one layer of a compound film can react in a cycle, and mixes freely. It also assumes that H and a co-reactant's own species don't crowd the precursor's, though in DFT's layers they do. Many windows rest on that, so a note gives rev-vdW-DF2's value with shared crowding where it differs. Each cycle has its own list of steps, whose choice can change a carbon-bearing precursor's growth hundreds of times, and decide whether there is any. A full layer can jam, since a step's products need their whole size in it, which can give a false lack of growth. Growth can be very sensitive to those sizes: making one residue 7% smaller cut one cycle's a hundredfold, and giving fragments that differ only in H their own sizes, in place of one, moved some onsets by over 200 K, in several functionals alike. Growth counts as the film's where it's near its composition, the precursor doesn't go on depositing with its residues, and no one foreign solid stays favoured, with over one atom a nm² of its foreign elements on the face, through all the doses (in unlimited growth, the precursor's) of the last cycle, or of most of the last ones where they swing. One usually is after some dose, so a real film may be impure. Growth doesn't count as self-limited where a longer dose of the precursor, or of a co-reactant with Al or Zn, was found to raise the deposit steeply, to several layers. All four functionals put every checked deposition from a halide, a carbonyl or RuO4 too far uphill, by about half of its enthalpy's mean size, so a lack of growth, or etching, may be false even where they agree. This model missed our pass mark against published processes (70% of each outcome right, and temperatures within 50 K, better than guessing their median and 75% in order). So did an earlier version, whose cases guided its changes. It ran at its own doses, on flat faces, and is fitted to no case, but wasn't built blind to any. Growth counted, self-limited or not, at any temperature that the paper tried, unless one foreign solid stayed favoured. The figures are rev-vdW-DF2's. Its new cases are too few for a pass. Of 6 processes that grew the metal, it grew it in 3, but all of those are just old cases with one more dose. In 6 that grew an oxide or a nitride, it grew no metal, but nothing else either. For 7 precursors, its temperatures of decomposition were a mean 219 K from the published ones (42% of the absolute temperature; +162 K with its sign), or 120 K (23%; +40 K) if their carbon can become graphite, against 85 K for guessing their median. Many of the published ones are only upper bounds, and one is disputed. On the old cases, which are no test of the changes, it grew the metal in 19 of the 24 that did (RPBE in 4, and rev-vdW-DF2 in 2 if every adsorbate crowds every other), and wrongly in 3 of the 11 that didn't. It was off by 78 K (16%; +58 K) in 18 lowest reported temperatures of growth, against 47 K for guessing, and by 267 K (50%; +255 K) in 8 of decomposition, or 126 K (24%; +37 K) with graphite, against 86 K. Temperatures outside 50 to 650 °C count as those ends, and without graphite 9 of the 15 precursors didn't decompose below 650 °C. Most of the processes that grew the metal burn the ligands of Ru, Rh or Ir, and none confirms the model's growth from a chloride, or of a silicide or an aluminide. The model also missed our pass mark on published processes for Co, Cu, Ni, Pt, W and four nitrides, with no silicide or aluminide among them. They were listed beforehand, but the model was then changed after runs on closely related cycles, and a few weren't calculated. In rev-vdW-DF2 it grew the metal in 13 of 15 that did (7 if every adsorbate crowds every other, and 4 in RPBE), though two of those were only a Cu precursor's own decomposition. The count stayed at 13 until more of nitrogen's steps were added, which made it 14, but that came after these results had been seen, so the gain is no test. It grew the metal in just 2 of 12 more that had been set aside as poorer tests. It grew a conducting nitride in 2 of 10 that did, and only from 450 °C. Of 28 that gave an oxide, another nitride or nothing, it wrongly grew the conductor in 11 (4 with that crowding), and nothing in 14. With O₂ or O₃ as the only co-reactant, all 12 processes of Co, Cu, Ni and W really gave oxides, but it gave the metal in 7. It was off by a mean 122 K (23% of the absolute temperature; +89 K with its sign) in 11 lowest reported temperatures of growth, most of all on the nitrides, against 79 K for guessing their median. In 11 temperatures of decomposition, many only bounds and none on Cu or Ni, it was off by 264 K (51%; +264 K), or 135 K (26%; +84 K) with graphite, against 66 K. Those figures count as 650 °C the 2 that didn't grow below that, and the 7 that didn't decompose (1 with graphite)."], "members": [{"member": "Ni(CH2CHCH2)2", "note": "Any metal from the precursor by itself grows at this compound face's rates, though it would soon cover the face, so such growth may be false. As the precursor lands, a ligand already lets go of much of its hold on the metal, so its binding includes that, and its first barriers aren't those of the whole molecule. Whether a search finds such a form is partly chance, and can make similar precursors' binding differ by over 2 eV. The precursor's carbon has no sink in the model's main runs, so any that stays shuts the face, and limits the growth by assumption. A lack of deposition by the precursor alone, or a window's upper end, is therefore no sign that it's stable. In the other limit, if its carbon can also become graphite with no barrier, which may be too easy, the precursor alone first goes on depositing at 375 °C in rev-vdW-DF2. Only bare C atoms and chains become graphite, so any other fragments can jam the face, and delay that by over 100 K.", "rev-vdW-DF2": 648.0, "r²SCAN+rVV10": 698.0, "optB88-vdW": 673.0, "RPBE": 673.0}, {"member": "Ni(CH2CHCH2)Cp", "note": "With shared crowding, 798 K. Any metal from the precursor by itself grows at this compound face's rates, though it would soon cover the face, so such growth may be false. The precursor's carbon has no sink in the model's main runs, so any that stays shuts the face, and limits the growth by assumption. A lack of deposition by the precursor alone, or a window's upper end, is therefore no sign that it's stable. Only bare C atoms and chains become graphite, so any other fragments can jam the face, and delay that by over 100 K."}, {"member": "Ni(CO)4", "note": "No temperature can be given in RPBE. Perhaps lower in optB88-vdW. With shared crowding, 373 K. Any metal from the precursor by itself grows at this compound face's rates, though it would soon cover the face, so such growth may be false. The precursor's carbon has no sink in the model's main runs, so any that stays shuts the face, and limits the growth by assumption. A lack of deposition by the precursor alone, or a window's upper end, is therefore no sign that it's stable. In the other limit, if its carbon can also become graphite with no barrier, which may be too easy, the precursor alone first goes on depositing at 75 °C in rev-vdW-DF2. Only bare C atoms and chains become graphite, so any other fragments can jam the face, and delay that by over 100 K.", "rev-vdW-DF2": 348.0, "r²SCAN+rVV10": 423.0}, {"member": "Ni(EtCp)2", "note": "No temperature can be given in RPBE. With shared crowding, none. The precursor's carbon has no sink in the model's main runs, so any that stays shuts the face, and limits the growth by assumption. A lack of deposition by the precursor alone, or a window's upper end, is therefore no sign that it's stable. In the other limit, if its carbon can also become graphite with no barrier, which may be too easy, the precursor alone first goes on depositing at 400 °C in rev-vdW-DF2. Only bare C atoms and chains become graphite, so any other fragments can jam the face, and delay that by over 100 K.", "rev-vdW-DF2": 673.0, "r²SCAN+rVV10": 723.0, "optB88-vdW": 673.0}, {"member": "Ni(Me-amd)2", "note": "No temperature can be given in r²SCAN+rVV10 and optB88-vdW. With shared crowding, none. Any metal from the precursor by itself grows at this compound face's rates, though it would soon cover the face, so such growth may be false. As the precursor lands, a ligand already lets go of much of its hold on the metal, so its binding includes that, and its first barriers aren't those of the whole molecule. Whether a search finds such a form is partly chance, and can make similar precursors' binding differ by over 2 eV. The precursor's carbon has no sink in the model's main runs, so any that stays shuts the face, and limits the growth by assumption. A lack of deposition by the precursor alone, or a window's upper end, is therefore no sign that it's stable. In the other limit, if its carbon can also become graphite with no barrier, which may be too easy, the precursor alone first goes on depositing at 100 °C in rev-vdW-DF2. Only bare C atoms and chains become graphite, so any other fragments can jam the face, and delay that by over 100 K. Near or below the simulated amounts of C* and N*, DFT's layers rebuild the face or react, so their saturation is unsure, and a real face may go on reacting.", "rev-vdW-DF2": 373.0, "RPBE": 373.0}, {"member": "Ni(acac)2", "note": "No temperature can be given in rev-vdW-DF2, r²SCAN+rVV10, optB88-vdW and RPBE. As the precursor lands, a ligand already lets go of much of its hold on the metal, so its binding includes that, and its first barriers aren't those of the whole molecule. Whether a search finds such a form is partly chance, and can make similar precursors' binding differ by over 2 eV. The precursor's carbon has no sink in the model's main runs, so any that stays shuts the face, and limits the growth by assumption. A lack of deposition by the precursor alone, or a window's upper end, is therefore no sign that it's stable. In the other limit, if its carbon can also become graphite with no barrier, which may be too easy, the precursor alone still stops up to 650 °C in rev-vdW-DF2. Other residues, or fragments that don't reach bare C, can still shut the face, so that is no sign of stability either."}, {"member": "Ni(dmap)2", "note": "With shared crowding, 523 K. Any metal from the precursor by itself grows at this compound face's rates, though it would soon cover the face, so such growth may be false. As the precursor lands, a ligand already lets go of much of its hold on the metal, so its binding includes that, and its first barriers aren't those of the whole molecule. Whether a search finds such a form is partly chance, and can make similar precursors' binding differ by over 2 eV. The precursor's carbon has no sink in the model's main runs, so any that stays shuts the face, and limits the growth by assumption. A lack of deposition by the precursor alone, or a window's upper end, is therefore no sign that it's stable. In the other limit, if its carbon can also become graphite with no barrier, which may be too easy, the precursor alone first goes on depositing at 225 °C in rev-vdW-DF2. Only bare C atoms and chains become graphite, so any other fragments can jam the face, and delay that by over 100 K. Near or below the simulated amounts of O*, DFT's layers rebuild the face or react, so their saturation is unsure, and a real face may go on reacting.", "r²SCAN+rVV10": 523.0, "RPBE": 473.0}, {"member": "Ni(iPr-amd)2", "note": "No temperature can be given in rev-vdW-DF2, r²SCAN+rVV10, optB88-vdW and RPBE. As the precursor lands, a ligand already lets go of much of its hold on the metal, so its binding includes that, and its first barriers aren't those of the whole molecule. Whether a search finds such a form is partly chance, and can make similar precursors' binding differ by over 2 eV. The precursor's carbon has no sink in the model's main runs, so any that stays shuts the face, and limits the growth by assumption. A lack of deposition by the precursor alone, or a window's upper end, is therefore no sign that it's stable. In the other limit, if its carbon can also become graphite with no barrier, which may be too easy, the precursor alone still stops up to 650 °C in rev-vdW-DF2. Other residues, or fragments that don't reach bare C, can still shut the face, so that is no sign of stability either. Near or below the simulated amounts of N*, DFT's layers rebuild the face or react, so their saturation is unsure, and a real face may go on reacting."}, {"member": "Ni(iPr-dad)2", "note": "No temperature can be given in rev-vdW-DF2, r²SCAN+rVV10, optB88-vdW and RPBE. As the precursor lands, a ligand already lets go of much of its hold on the metal, so its binding includes that, and its first barriers aren't those of the whole molecule. Whether a search finds such a form is partly chance, and can make similar precursors' binding differ by over 2 eV. The precursor's carbon has no sink in the model's main runs, so any that stays shuts the face, and limits the growth by assumption. A lack of deposition by the precursor alone, or a window's upper end, is therefore no sign that it's stable. In the other limit, if its carbon can also become graphite with no barrier, which may be too easy, the precursor alone still stops up to 650 °C in rev-vdW-DF2. Other residues, or fragments that don't reach bare C, can still shut the face, so that is no sign of stability either."}, {"member": "Ni(tmeda)Cl2", "note": "No temperature can be given in rev-vdW-DF2, r²SCAN+rVV10, optB88-vdW and RPBE. As the precursor lands, a ligand already lets go of much of its hold on the metal, so its binding includes that, and its first barriers aren't those of the whole molecule. Whether a search finds such a form is partly chance, and can make similar precursors' binding differ by over 2 eV. The precursor's carbon has no sink in the model's main runs, so any that stays shuts the face, and limits the growth by assumption. A lack of deposition by the precursor alone, or a window's upper end, is therefore no sign that it's stable. In the other limit, if its carbon can also become graphite with no barrier, which may be too easy, the precursor alone still stops up to 650 °C in rev-vdW-DF2. Other residues, or fragments that don't reach bare C, can still shut the face, so that is no sign of stability either. Each functional takes free Ni(tmeda)Cl2 at its own lowest spin, with 0 unpaired electrons in rev-vdW-DF2, but 2 in r²SCAN+rVV10 and 2 in RPBE. On the face they all began from rev-vdW-DF2's spin, so one that favours another may bind it too weakly, by up to several tenths of an eV. Near or below the simulated amounts of C*, DFT's layers rebuild the face or react, so their saturation is unsure, and a real face may go on reacting."}, {"member": "NiCp(NO)", "note": "No temperature can be given in rev-vdW-DF2, r²SCAN+rVV10, optB88-vdW and RPBE. Any metal from the precursor by itself grows at this compound face's rates, though it would soon cover the face, so such growth may be false. The precursor's carbon has no sink in the model's main runs, so any that stays shuts the face, and limits the growth by assumption. A lack of deposition by the precursor alone, or a window's upper end, is therefore no sign that it's stable. In the other limit, if its carbon can also become graphite with no barrier, which may be too easy, the precursor alone still stops up to 650 °C in rev-vdW-DF2. Other residues, or fragments that don't reach bare C, can still shut the face, so that is no sign of stability either."}, {"member": "NiCp2", "note": "No temperature can be given in RPBE. With shared crowding, 773 K. The precursor's carbon has no sink in the model's main runs, so any that stays shuts the face, and limits the growth by assumption. A lack of deposition by the precursor alone, or a window's upper end, is therefore no sign that it's stable. In the other limit, if its carbon can also become graphite with no barrier, which may be too easy, the precursor alone first goes on depositing at 450 °C in rev-vdW-DF2. Only bare C atoms and chains become graphite, so any other fragments can jam the face, and delay that by over 100 K.", "rev-vdW-DF2": 723.0, "optB88-vdW": 698.0}]}, {"quantity": "the width of the film's window of self-limited growth up to 400 °C, in K (25 for each temperature in it)", "methods_and_checks": ["Our own mean-field simulations of thermal ALD on one face of the film, every 25 °C from 50 to 650 °C, with rate constants from plane-wave DFT: rev-vdW-DF2's structures and vibrations, and each functional's single points. Doses are 10 Pa of the precursor for 2 s and 100 Pa of each co-reactant for 10 s. optB88-vdW is close kin to rev-vdW-DF2, and RPBE has no dispersion, which can give a molecule a false barrier to landing. The model has only the film's own surface and buries free carbon only where a quantity says so, so it can miss the decomposition that ends a real window. It assumes that by-products never return, so that an uphill cycle can run, that a dose of Si or B limits itself, and that just one layer of a compound film can react in a cycle, and mixes freely. It also assumes that H and a co-reactant's own species don't crowd the precursor's, though in DFT's layers they do. Many windows rest on that, so a note gives rev-vdW-DF2's value with shared crowding where it differs. Each cycle has its own list of steps, whose choice can change a carbon-bearing precursor's growth hundreds of times, and decide whether there is any. A full layer can jam, since a step's products need their whole size in it, which can give a false lack of growth. Growth can be very sensitive to those sizes: making one residue 7% smaller cut one cycle's a hundredfold, and giving fragments that differ only in H their own sizes, in place of one, moved some onsets by over 200 K, in several functionals alike. Growth counts as the film's where it's near its composition, the precursor doesn't go on depositing with its residues, and no one foreign solid stays favoured, with over one atom a nm² of its foreign elements on the face, through all the doses (in unlimited growth, the precursor's) of the last cycle, or of most of the last ones where they swing. One usually is after some dose, so a real film may be impure. Growth doesn't count as self-limited where a longer dose of the precursor, or of a co-reactant with Al or Zn, was found to raise the deposit steeply, to several layers. All four functionals put every checked deposition from a halide, a carbonyl or RuO4 too far uphill, by about half of its enthalpy's mean size, so a lack of growth, or etching, may be false even where they agree. This model missed our pass mark against published processes (70% of each outcome right, and temperatures within 50 K, better than guessing their median and 75% in order). So did an earlier version, whose cases guided its changes. It ran at its own doses, on flat faces, and is fitted to no case, but wasn't built blind to any. Growth counted, self-limited or not, at any temperature that the paper tried, unless one foreign solid stayed favoured. The figures are rev-vdW-DF2's. Its new cases are too few for a pass. Of 6 processes that grew the metal, it grew it in 3, but all of those are just old cases with one more dose. In 6 that grew an oxide or a nitride, it grew no metal, but nothing else either. For 7 precursors, its temperatures of decomposition were a mean 219 K from the published ones (42% of the absolute temperature; +162 K with its sign), or 120 K (23%; +40 K) if their carbon can become graphite, against 85 K for guessing their median. Many of the published ones are only upper bounds, and one is disputed. On the old cases, which are no test of the changes, it grew the metal in 19 of the 24 that did (RPBE in 4, and rev-vdW-DF2 in 2 if every adsorbate crowds every other), and wrongly in 3 of the 11 that didn't. It was off by 78 K (16%; +58 K) in 18 lowest reported temperatures of growth, against 47 K for guessing, and by 267 K (50%; +255 K) in 8 of decomposition, or 126 K (24%; +37 K) with graphite, against 86 K. Temperatures outside 50 to 650 °C count as those ends, and without graphite 9 of the 15 precursors didn't decompose below 650 °C. Most of the processes that grew the metal burn the ligands of Ru, Rh or Ir, and none confirms the model's growth from a chloride, or of a silicide or an aluminide. The model also missed our pass mark on published processes for Co, Cu, Ni, Pt, W and four nitrides, with no silicide or aluminide among them. They were listed beforehand, but the model was then changed after runs on closely related cycles, and a few weren't calculated. In rev-vdW-DF2 it grew the metal in 13 of 15 that did (7 if every adsorbate crowds every other, and 4 in RPBE), though two of those were only a Cu precursor's own decomposition. The count stayed at 13 until more of nitrogen's steps were added, which made it 14, but that came after these results had been seen, so the gain is no test. It grew the metal in just 2 of 12 more that had been set aside as poorer tests. It grew a conducting nitride in 2 of 10 that did, and only from 450 °C. Of 28 that gave an oxide, another nitride or nothing, it wrongly grew the conductor in 11 (4 with that crowding), and nothing in 14. With O₂ or O₃ as the only co-reactant, all 12 processes of Co, Cu, Ni and W really gave oxides, but it gave the metal in 7. It was off by a mean 122 K (23% of the absolute temperature; +89 K with its sign) in 11 lowest reported temperatures of growth, most of all on the nitrides, against 79 K for guessing their median. In 11 temperatures of decomposition, many only bounds and none on Cu or Ni, it was off by 264 K (51%; +264 K), or 135 K (26%; +84 K) with graphite, against 66 K. Those figures count as 650 °C the 2 that didn't grow below that, and the 7 that didn't decompose (1 with graphite)."], "members": [{"member": "Ni(CH2CHCH2)2", "note": "Any metal from the precursor by itself grows at this compound face's rates, though it would soon cover the face, so such growth may be false. As the precursor lands, a ligand already lets go of much of its hold on the metal, so its binding includes that, and its first barriers aren't those of the whole molecule. Whether a search finds such a form is partly chance, and can make similar precursors' binding differ by over 2 eV. The precursor's carbon has no sink in the model's main runs, so any that stays shuts the face, and limits the growth by assumption. A lack of deposition by the precursor alone, or a window's upper end, is therefore no sign that it's stable. In the other limit, if its carbon can also become graphite with no barrier, which may be too easy, the precursor alone first goes on depositing at 375 °C in rev-vdW-DF2. Only bare C atoms and chains become graphite, so any other fragments can jam the face, and delay that by over 100 K. ", "rev-vdW-DF2": 0.0, "r²SCAN+rVV10": 0.0, "optB88-vdW": 0.0, "RPBE": 0.0}, {"member": "Ni(CH2CHCH2)Cp", "note": "Any metal from the precursor by itself grows at this compound face's rates, though it would soon cover the face, so such growth may be false. The precursor's carbon has no sink in the model's main runs, so any that stays shuts the face, and limits the growth by assumption. A lack of deposition by the precursor alone, or a window's upper end, is therefore no sign that it's stable. Only bare C atoms and chains become graphite, so any other fragments can jam the face, and delay that by over 100 K.", "rev-vdW-DF2": 0.0, "r²SCAN+rVV10": 0.0, "optB88-vdW": 0.0, "RPBE": 0.0}, {"member": "Ni(CO)4", "note": "Any metal from the precursor by itself grows at this compound face's rates, though it would soon cover the face, so such growth may be false. The precursor's carbon has no sink in the model's main runs, so any that stays shuts the face, and limits the growth by assumption. A lack of deposition by the precursor alone, or a window's upper end, is therefore no sign that it's stable. In the other limit, if its carbon can also become graphite with no barrier, which may be too easy, the precursor alone first goes on depositing at 75 °C in rev-vdW-DF2. Only bare C atoms and chains become graphite, so any other fragments can jam the face, and delay that by over 100 K.", "rev-vdW-DF2": 0.0, "r²SCAN+rVV10": 0.0, "optB88-vdW": 0.0, "RPBE": 0.0}, {"member": "Ni(EtCp)2", "note": "The precursor's carbon has no sink in the model's main runs, so any that stays shuts the face, and limits the growth by assumption. A lack of deposition by the precursor alone, or a window's upper end, is therefore no sign that it's stable. In the other limit, if its carbon can also become graphite with no barrier, which may be too easy, the precursor alone first goes on depositing at 400 °C in rev-vdW-DF2. Only bare C atoms and chains become graphite, so any other fragments can jam the face, and delay that by over 100 K.", "rev-vdW-DF2": 0.0, "r²SCAN+rVV10": 0.0, "optB88-vdW": 0.0, "RPBE": 0.0}, {"member": "Ni(Me-amd)2", "note": "Any metal from the precursor by itself grows at this compound face's rates, though it would soon cover the face, so such growth may be false. As the precursor lands, a ligand already lets go of much of its hold on the metal, so its binding includes that, and its first barriers aren't those of the whole molecule. Whether a search finds such a form is partly chance, and can make similar precursors' binding differ by over 2 eV. The precursor's carbon has no sink in the model's main runs, so any that stays shuts the face, and limits the growth by assumption. A lack of deposition by the precursor alone, or a window's upper end, is therefore no sign that it's stable. In the other limit, if its carbon can also become graphite with no barrier, which may be too easy, the precursor alone first goes on depositing at 100 °C in rev-vdW-DF2. Only bare C atoms and chains become graphite, so any other fragments can jam the face, and delay that by over 100 K. At 100 °C in RPBE, where no growth is given, Ni starts to deposit within 200 more cycles, though perhaps not as the pure film. A functional was run so long at one temperature at most, so growth may start late at others too. At 350 °C in r²SCAN+rVV10 the cycles don't settle, but swing, and their mean is given. Such swings need the model's uniform layer, and may not be real. Near or below the simulated amounts of C* and N*, DFT's layers rebuild the face or react, so their saturation is unsure, and a real face may go on reacting.", "rev-vdW-DF2": 0.0, "r²SCAN+rVV10": 0.0, "optB88-vdW": 0.0, "RPBE": 0.0}, {"member": "Ni(PF3)4", "rev-vdW-DF2": 0.0, "r²SCAN+rVV10": 0.0, "optB88-vdW": 0.0, "RPBE": 0.0}, {"member": "Ni(acac)2", "note": "As the precursor lands, a ligand already lets go of much of its hold on the metal, so its binding includes that, and its first barriers aren't those of the whole molecule. Whether a search finds such a form is partly chance, and can make similar precursors' binding differ by over 2 eV. The precursor's carbon has no sink in the model's main runs, so any that stays shuts the face, and limits the growth by assumption. A lack of deposition by the precursor alone, or a window's upper end, is therefore no sign that it's stable. In the other limit, if its carbon can also become graphite with no barrier, which may be too easy, the precursor alone still stops up to 650 °C in rev-vdW-DF2. Other residues, or fragments that don't reach bare C, can still shut the face, so that is no sign of stability either.", "rev-vdW-DF2": 0.0, "r²SCAN+rVV10": 0.0, "optB88-vdW": 0.0, "RPBE": 0.0}, {"member": "Ni(dmap)2", "note": "Any metal from the precursor by itself grows at this compound face's rates, though it would soon cover the face, so such growth may be false. As the precursor lands, a ligand already lets go of much of its hold on the metal, so its binding includes that, and its first barriers aren't those of the whole molecule. Whether a search finds such a form is partly chance, and can make similar precursors' binding differ by over 2 eV. The precursor's carbon has no sink in the model's main runs, so any that stays shuts the face, and limits the growth by assumption. A lack of deposition by the precursor alone, or a window's upper end, is therefore no sign that it's stable. In the other limit, if its carbon can also become graphite with no barrier, which may be too easy, the precursor alone first goes on depositing at 225 °C in rev-vdW-DF2. Only bare C atoms and chains become graphite, so any other fragments can jam the face, and delay that by over 100 K. Only thresholds tell the two apart, so it may still rise in step with the dose. At 200 °C in rev-vdW-DF2, where no growth is given, Ni starts to deposit within 200 more cycles, though perhaps not as the pure film. A functional was run so long at one temperature at most, so growth may start late at others too. At 225 to 250 °C in rev-vdW-DF2; 225 to 250 and 400 °C in optB88-vdW the cycles don't settle, but swing, and their mean is given. Such swings need the model's uniform layer, and may not be real. In rev-vdW-DF2 at 225 to 275 and 325 to 400 °C a dose converts or removes nearly all of the main solid in the one layer within reach, so with a deeper reach it might go on. Near or below the simulated amounts of O*, DFT's layers rebuild the face or react, so their saturation is unsure, and a real face may go on reacting.", "rev-vdW-DF2": 0.0, "r²SCAN+rVV10": 0.0, "optB88-vdW": 0.0, "RPBE": 0.0}, {"member": "Ni(iPr-amd)2", "note": "As the precursor lands, a ligand already lets go of much of its hold on the metal, so its binding includes that, and its first barriers aren't those of the whole molecule. Whether a search finds such a form is partly chance, and can make similar precursors' binding differ by over 2 eV. The precursor's carbon has no sink in the model's main runs, so any that stays shuts the face, and limits the growth by assumption. A lack of deposition by the precursor alone, or a window's upper end, is therefore no sign that it's stable. In the other limit, if its carbon can also become graphite with no barrier, which may be too easy, the precursor alone still stops up to 650 °C in rev-vdW-DF2. Other residues, or fragments that don't reach bare C, can still shut the face, so that is no sign of stability either. At 175 °C in optB88-vdW the cycles don't settle, but swing, and their mean is given. Such swings need the model's uniform layer, and may not be real. Near or below the simulated amounts of N*, DFT's layers rebuild the face or react, so their saturation is unsure, and a real face may go on reacting.", "rev-vdW-DF2": 0.0, "r²SCAN+rVV10": 0.0, "optB88-vdW": 0.0, "RPBE": 0.0}, {"member": "Ni(iPr-dad)2", "note": "As the precursor lands, a ligand already lets go of much of its hold on the metal, so its binding includes that, and its first barriers aren't those of the whole molecule. Whether a search finds such a form is partly chance, and can make similar precursors' binding differ by over 2 eV. The precursor's carbon has no sink in the model's main runs, so any that stays shuts the face, and limits the growth by assumption. A lack of deposition by the precursor alone, or a window's upper end, is therefore no sign that it's stable. In the other limit, if its carbon can also become graphite with no barrier, which may be too easy, the precursor alone still stops up to 650 °C in rev-vdW-DF2. Other residues, or fragments that don't reach bare C, can still shut the face, so that is no sign of stability either.", "rev-vdW-DF2": 0.0, "r²SCAN+rVV10": 0.0, "optB88-vdW": 0.0, "RPBE": 0.0}, {"member": "Ni(tmeda)Cl2", "note": "As the precursor lands, a ligand already lets go of much of its hold on the metal, so its binding includes that, and its first barriers aren't those of the whole molecule. Whether a search finds such a form is partly chance, and can make similar precursors' binding differ by over 2 eV. The precursor's carbon has no sink in the model's main runs, so any that stays shuts the face, and limits the growth by assumption. A lack of deposition by the precursor alone, or a window's upper end, is therefore no sign that it's stable. In the other limit, if its carbon can also become graphite with no barrier, which may be too easy, the precursor alone still stops up to 650 °C in rev-vdW-DF2. Other residues, or fragments that don't reach bare C, can still shut the face, so that is no sign of stability either. Each functional takes free Ni(tmeda)Cl2 at its own lowest spin, with 0 unpaired electrons in rev-vdW-DF2, but 2 in r²SCAN+rVV10 and 2 in RPBE. On the face they all began from rev-vdW-DF2's spin, so one that favours another may bind it too weakly, by up to several tenths of an eV. At 200 °C in rev-vdW-DF2 the cycles don't settle, but swing, and their mean is given. Such swings need the model's uniform layer, and may not be real. In rev-vdW-DF2 at 200 °C a dose converts or removes nearly all of the main solid in the one layer within reach, so with a deeper reach it might go on. Near or below the simulated amounts of C*, DFT's layers rebuild the face or react, so their saturation is unsure, and a real face may go on reacting.", "rev-vdW-DF2": 0.0, "r²SCAN+rVV10": 0.0, "optB88-vdW": 0.0, "RPBE": 0.0}, {"member": "NiCl2", "note": "For this halide the functionals may err downhill. rev-vdW-DF2's enthalpy of NiCl2(g) → Ni(s) + Cl2(g) at 25 °C is 0.29 eV, 63% under CCSD(T)'s 0.78 (which uses the metal's measured sublimation), and optB88-vdW's is near it. So their growth, above all by the precursor alone, may be false or begin too cold. Any metal from the precursor by itself grows at this compound face's rates, though it would soon cover the face, so such growth may be false. AlCl leaves as fast as its vapour pressure in the model allows at 175 °C in optB88-vdW. That rate is an upper bound, and the pressure can be several powers of ten off, so any etching, onset or end of growth there is unsure. In rev-vdW-DF2 NiCl2's dose is over 10,000 times its vapour pressure at 50 to 275 °C, so it would probably just condense there. The model doesn't let it, so any growth there may be false. In rev-vdW-DF2 at 150 to 400 °C a dose converts or removes nearly all of the main solid in the one layer within reach, so with a deeper reach it might go on.", "rev-vdW-DF2": 0.0, "r²SCAN+rVV10": 0.0, "optB88-vdW": 0.0, "RPBE": 0.0}, {"member": "NiCp(NO)", "note": "Any metal from the precursor by itself grows at this compound face's rates, though it would soon cover the face, so such growth may be false. The precursor's carbon has no sink in the model's main runs, so any that stays shuts the face, and limits the growth by assumption. A lack of deposition by the precursor alone, or a window's upper end, is therefore no sign that it's stable. In the other limit, if its carbon can also become graphite with no barrier, which may be too easy, the precursor alone still stops up to 650 °C in rev-vdW-DF2. Other residues, or fragments that don't reach bare C, can still shut the face, so that is no sign of stability either.", "rev-vdW-DF2": 0.0, "r²SCAN+rVV10": 0.0, "optB88-vdW": 0.0, "RPBE": 0.0}, {"member": "NiCp2", "note": "The precursor's carbon has no sink in the model's main runs, so any that stays shuts the face, and limits the growth by assumption. A lack of deposition by the precursor alone, or a window's upper end, is therefore no sign that it's stable. In the other limit, if its carbon can also become graphite with no barrier, which may be too easy, the precursor alone first goes on depositing at 450 °C in rev-vdW-DF2. Only bare C atoms and chains become graphite, so any other fragments can jam the face, and delay that by over 100 K.", "rev-vdW-DF2": 0.0, "r²SCAN+rVV10": 0.0, "optB88-vdW": 0.0, "RPBE": 0.0}], "agreement": {"margin": 25.0, "all methods but RPBE": {"on_each_member's_sign": {"agree": 0, "disagree": 0, "too_close_to_tell": 14}, "on_each_pair's_order": {"agree": 0, "disagree": 0, "too_close_to_tell": 91}}, "all methods": {"on_each_member's_sign": {"agree": 0, "disagree": 0, "too_close_to_tell": 14}, "on_each_pair's_order": {"agree": 0, "disagree": 0, "too_close_to_tell": 91}}, "r²SCAN+rVV10 against rev-vdW-DF2": {"on_each_member's_sign": {"agree": 0, "disagree": 0, "too_close_to_tell": 14}, "on_each_pair's_order": {"agree": 0, "disagree": 0, "too_close_to_tell": 91}, "mean_difference": 0.0, "mean_absolute_difference_as_percent_of_the_mean_size": null, "mean_absolute_difference_in_changes_between_members_as_percent_of_their_mean_size": null}, "optB88-vdW against rev-vdW-DF2": {"on_each_member's_sign": {"agree": 0, "disagree": 0, "too_close_to_tell": 14}, "on_each_pair's_order": {"agree": 0, "disagree": 0, "too_close_to_tell": 91}, "mean_difference": 0.0, "mean_absolute_difference_as_percent_of_the_mean_size": null, "mean_absolute_difference_in_changes_between_members_as_percent_of_their_mean_size": null}, "RPBE against rev-vdW-DF2": {"on_each_member's_sign": {"agree": 0, "disagree": 0, "too_close_to_tell": 14}, "on_each_pair's_order": {"agree": 0, "disagree": 0, "too_close_to_tell": 91}, "mean_difference": 0.0, "mean_absolute_difference_as_percent_of_the_mean_size": null, "mean_absolute_difference_in_changes_between_members_as_percent_of_their_mean_size": null}}}]}